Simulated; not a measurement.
{"material": "V3B2", "structure_type": "space group P4/mbm", "space_group": "P4/mbm (127)", "method": "Plane-wave PAW DFT, on a perfect, fully ordered crystal. r²SCAN, PBEsol and RPBE each relaxed it at 0 K within its space group, and searched its primitive cell for a lower electronic or magnetic state. Each keeps its own lattice. The main method is r²SCAN, whose lattice and moments any further method takes, with no such search. Spin–orbit coupling is left out unless it's named. The values are thermal means at 295 K over the interpolated bands' Fermi surface, of both spins. ρλ is the resistivity times the mean free path if every state has the same path, and at equal specularity and reflection a lower one usually means that walls and grain boundaries cost less. Its mean is that of the mean conductivity. The ballistic conductance is per area of the named plane. Sheets are counted in the double-zone scheme where the space group sticks bands together. A separate HSE06 run did search for a lower state, and the doubts give its result. These values have no lab check of their own.", "conventional_cell_by_method": {"r²SCAN": {"a_A": 5.7008, "c_A": 3.0054}, "PBEsol": {"a_A": 5.6778, "c_A": 2.9829}, "RPBE": {"a_A": 5.7586, "c_A": 3.0363}}, "primitive_cell_in_r²SCAN": {"vectors_A": [[5.7008, 0.0, 0.0], [0.0, 5.7008, 0.0], [0.0, 0.0, 3.0054]], "fractional_sites": [["V", 0.0, 0.0, 0.0], ["V", 0.5, 0.5, 0.0], ["V", 0.1784, 0.6784, 0.5], ["V", 0.8216, 0.3216, 0.5], ["V", 0.3216, 0.1784, 0.5], ["V", 0.6784, 0.8216, 0.5], ["B", 0.3893, 0.8893, 0.0], ["B", 0.6107, 0.1107, 0.0], ["B", 0.1107, 0.3893, 0.0], ["B", 0.8893, 0.6107, 0.0]]}, "doubts": ["Some of these results are doubtful; see the notes after them."], "by_method": {"r²SCAN": {"rho_lambda_1e-16_ohm_m2": {"along a": 17.0, "along c": 10.0, "mean": 13.8}, "ballistic_conductance_1e15_S_m2": {"(001)": 0.696, "(100)": 0.494, "(110)": 0.482, "(101)": 0.635, "(111)": 0.597, "mean over all planes": 0.544}, "area_of_both_spins_per_A2": 22.2, "mean_speed_1e5_m_s": 4.67, "states_per_eV_and_atom": 0.308}, "PBEsol": {"rho_lambda_1e-16_ohm_m2": {"along a": 15.9, "along c": 9.69, "mean": 13.1}, "ballistic_conductance_1e15_S_m2": {"(001)": 0.723, "(100)": 0.524, "(110)": 0.509, "(101)": 0.662, "(111)": 0.625, "mean over all planes": 0.573}, "area_of_both_spins_per_A2": 23.4, "mean_speed_1e5_m_s": 4.54, "states_per_eV_and_atom": 0.328}, "RPBE": {"rho_lambda_1e-16_ohm_m2": {"along a": 16.7, "along c": 10.1, "mean": 13.7}, "ballistic_conductance_1e15_S_m2": {"(001)": 0.695, "(100)": 0.498, "(110)": 0.485, "(101)": 0.635, "(111)": 0.598, "mean over all planes": 0.547}, "area_of_both_spins_per_A2": 22.3, "mean_speed_1e5_m_s": 4.31, "states_per_eV_and_atom": 0.346}, "r²SCAN with spin–orbit coupling": {"rho_lambda_1e-16_ohm_m2": {"along a": 17.0, "along c": 10.0, "mean": 13.8}, "ballistic_conductance_1e15_S_m2": {"(001)": 0.695, "(100)": 0.492, "(110)": 0.481, "(101)": 0.634, "(111)": 0.596, "mean over all planes": 0.543}, "area_of_both_spins_per_A2": 22.1, "mean_speed_1e5_m_s": 4.66, "states_per_eV_and_atom": 0.308}, "LAK": {"rho_lambda_1e-16_ohm_m2": {"along a": 17.5, "along c": 10.3, "mean": 14.2}, "ballistic_conductance_1e15_S_m2": {"(001)": 0.681, "(100)": 0.48, "(110)": 0.469, "(101)": 0.62, "(111)": 0.581, "mean over all planes": 0.529}, "area_of_both_spins_per_A2": 21.6, "mean_speed_1e5_m_s": 4.76, "states_per_eV_and_atom": 0.297}, "TASK": {"rho_lambda_1e-16_ohm_m2": {"along a": 17.2, "along c": 10.1, "mean": 13.9}, "ballistic_conductance_1e15_S_m2": {"(001)": 0.691, "(100)": 0.488, "(110)": 0.477, "(101)": 0.63, "(111)": 0.591, "mean over all planes": 0.539}, "area_of_both_spins_per_A2": 22.0, "mean_speed_1e5_m_s": 4.91, "states_per_eV_and_atom": 0.291}, "HSE06": {"rho_lambda_1e-16_ohm_m2": {"along a": 19.7, "along c": 10.5, "mean": 15.3}, "ballistic_conductance_1e15_S_m2": {"(001)": 0.652, "(100)": 0.436, "(110)": 0.426, "(101)": 0.59, "(111)": 0.549, "mean over all planes": 0.491}, "area_of_both_spins_per_A2": 20.0, "mean_speed_1e5_m_s": 5.88, "states_per_eV_and_atom": 0.223}}, "mean_rho_lambda": {"range_across_methods_as_percent_of_their_mean": 16.0, "over_copper's_in_the_same_functional": {"r²SCAN": 2.1, "PBEsol": 2.01, "RPBE": 1.98, "r²SCAN with spin–orbit coupling": 2.1, "LAK": 2.15, "TASK": 2.12, "HSE06": 2.32}}, "sheets_in_r²SCAN_at_0_K_with_at_least_1_percent_of_the_area": [{"copies": 1, "form": "open", "percent_of_the_area": 79.0, "mean_speed_1e5_m_s": 4.87}, {"copies": 1, "form": "closed, around holes", "percent_of_the_area": 18.0, "mean_speed_1e5_m_s": 3.69}, {"copies": 1, "form": "closed, around holes", "percent_of_the_area": 1.4, "mean_speed_1e5_m_s": 3.35}], "percent_of_the_projected_states_within_0.1_eV_of_the_Fermi_level_in_r²SCAN": {"V s": 2, "V p": 4, "V d": 86, "B p": 7}, "notes_on_the_results": {"doubts": ["In HSE06 the program warned of a possible lower state, with a gap or unpaired spins, though true metals can get that warning too. A search of the primitive cell found one 3.7 meV an atom lower, with opposed moments of up to 0.74 µB. All other HSE06 values here are of the higher state. In HSE06 the lower one's mean ρλ is 15.9e-16 Ω m², or 1.04 times the higher one's. Hybrids tend to overstate metals' magnetism, and no finer mesh was tried, so the real crystal may have no such state."]}, "run_times": ["r²SCAN relaxation of the crystal, with a search for lower electronic states, in the DFT code (10 atoms): 183 s on 32 vCPUs (Intel Xeon).", "PBEsol relaxation of the crystal, with a search for lower electronic states, in the DFT code (10 atoms): 29 s on 32 vCPUs (AMD EPYC).", "RPBE relaxation of the crystal, with a search for lower electronic states, in the DFT code (10 atoms): 48 s on 32 vCPUs (Intel Xeon).", "r²SCAN Fermi surface, in the DFT code (10 atoms): 37 s on 16 vCPUs (Intel Xeon).", "PBEsol Fermi surface, in the DFT code (10 atoms): 18 s on 16 vCPUs (Intel Xeon Platinum 8488C).", "RPBE Fermi surface, in the DFT code (10 atoms): 11 s on 16 vCPUs (Intel Xeon 6975P-C).", "r²SCAN with spin–orbit coupling Fermi surface, in the DFT code (10 atoms): 48 s on 16 vCPUs (Intel Xeon 6975P-C).", "LAK Fermi surface, in the DFT code (10 atoms): 21 s on 16 vCPUs (Intel Xeon 6975P-C).", "TASK Fermi surface, in the DFT code (10 atoms): 29 s on 16 vCPUs (Intel Xeon).", "HSE06 Fermi surface, in the DFT code (10 atoms): 39 s on 16 vCPUs (AMD EPYC).", "HSE06 Fermi surface after a search for lower electronic states, in the DFT code (10 atoms): 548 s on 16 vCPUs (Intel Xeon 6975P-C)."]}